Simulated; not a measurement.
{"formula": "SmMo2O7F", "space_group": "P2/c", "property": "refractive index and optical absorption", "method": {"name": "r²SCAN by independent particles, moved to HSE06's gap, without excitons, local fields, phonons or spin–orbit coupling", "program": "our DFT code", "known_error": "We have no test with 4f electrons held in the core, and in our tests on 54 other crystals with direct gaps over 1.2 eV, it missed the refractive index measured below the gap by 3% on average."}, "notes": ["The 4f electrons of Sm are held in the core, so every transition from or to them is missing, and the real crystal can absorb light below these onsets.", "The onsets share the error of HSE06's gap. In our tests on 35 oxides of early transition metals to which it gave over 4 eV, HSE06's gap was always wider than the measured one, mostly an edge of absorption, by 1.0 eV on average.", "Coordinates of k are in the reciprocal axes of the conventional cell.", "The remaining notes are on the crystal's structure and ground state.", "Sm is calculated as trivalent, with its 4f electrons held in the core, so their moment and levels are left out. Its PAW file is pslibrary's, regenerated with an added f projector that was set by agreement with VASP.", "Sm's empty 4f level may really lie below the conduction band, and narrow the gap.", "The gap in r²SCAN is usually too narrow, unless a real 4f level lies inside it."], "structure": {"cell": {"a": 4.415, "b": 6.697, "c": 11.402, "beta": 90.63}, "sites": [["Sm", "2e", 0, 0.1961, 0.25], ["Mo", "4g", 0.104, 0.3367, 0.5952], ["O", "2e", 0, 0.5595, 0.25], ["O", "4g", 0.0011, 0.3532, 0.4361], ["O", "4g", 0.0191, 0.0889, 0.6266], ["O", "4g", 0.4885, 0.3477, 0.5985], ["F", "2f", 0.5, 0.1986, 0.25]], "relaxed_in": "r²SCAN", "starting_structure": "a guess, made by putting other elements into another crystal's structure, and relaxing or resizing it with learned potentials"}, "values": {"refractive_index_at_long_wavelengths": 1.99, "electronic_permittivity": 3.95, "refractive_index_at_589_nm": 2.04, "refractive_index_at_589_nm_by_polarisation": {"at 7° from a": 2.02, "along b": 2.05, "nearly perpendicular to the ab plane": 2.05}, "birefringence_at_long_wavelengths": 0.023, "birefringence_at_589_nm": 0.03, "abbe_number": 25, "onset_of_direct_absorption_at_1_per_μm_eV": 4.82, "onset_above_band_gap_eV": 0.18, "onset_of_direct_absorption_at_10_per_μm_eV": 5.07, "direct_absorption_at_589_nm_per_μm": 0, "efficiency_of_an_ideal_solar_cell_0.5_μm_thick_by_direct_absorption_percent": 0.0}, "ground_state": {"method": "r²SCAN", "program": "our DFT code", "energy_above_hull_meV_per_atom": 13, "magnetic_order_without_4f_moments": "none"}, "notes_on_the_results": {"notes": ["Every transition is moved up by 1.09 eV, which makes the least direct gap 4.64 eV, as in HSE06. That is also its band gap.", "The transition across r²SCAN's least direct gap, at the zone-boundary point k = (0.5, 0.5, 0), is forbidden or nearly so: its Kane energy 2|p|²/m is under 0.01 eV. The first transition at that point whose mean Kane energy is 1 eV or more lies 0.95 eV higher.", "Some polarisation reaches 1 per μm at 4.78 eV, and at 4.90 eV all of them do, a spread of 0.12 eV. The first polarisation lies along b and the last at 20° from a, 90° apart.", "Up to 12 eV, the mean ε₂, smoothed by 0.1 eV, has peaks of 7.1 at 5.8 eV, 6.5 at 6.4 eV and 4.9 at 9.1 eV."]}, "run_times": {"this_property": ["Our DFT code, HSE06 single point with band energies (22 atoms, 20 k-points, bands at 7 k-points): 3.0 min on 16 vCPUs (Intel Xeon).", "Our DFT code, r²SCAN single point with independent-particle optics (22 atoms, 60 k-points, 30-point k-mesh for the optics, 189 bands, k·p interpolation between the k-points): 3.0 min on 4 vCPUs (Intel Xeon).", "Our DFT code, r²SCAN single point with independent-particle optics (22 atoms, 60 k-points, 1 k-point for the optics, 70 empty bands): 57 s on 4 vCPUs (Intel Xeon).", "Together these used 63 vCPU-minutes."]}}